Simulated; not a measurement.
{"series": "Clusters of 4 atoms on Pt(111)", "what_changes": "the metal", "about": "These values are gathered from the members' own records, and the series may have further members that aren't given here. A pair of members is compared in the methods that have both. The methods disagree on it if two put it in opposite orders, each by more than any stated margin, and it's otherwise too close to tell if one is within that margin. Signs are counted likewise. A percentage is null where the mean size is within the margin. Agreement between methods doesn't show that they're right.", "quantities": [{"quantity": "heaped less flat, for the whole cluster (positive if flat is lower), in eV", "methods_and_checks": ["Slab DFT in our DFT code, on the lowest flat and heaped clusters that a search with learned potentials and DFT found. Each semilocal method relaxed those, and any hybrid's or VASP's values are single points. A positive binding is a gain. One that breaks or much stretches a bond of the slab counts as reacted, and is used only where no other was found, or where most clusters react. A cluster is heaped if an atom sits on top of others, or stands over 1.2 Å above one and clearly further from the slab, so an upright one counts. Any other is called flat, and can be tilted, puckered or even three-dimensional. Either may be a saddle. This method missed our own marks against measurements. In r²SCAN+rVV10, dimers' binding on metals had a median error of 47% (0.09 eV; always guessing the measured median gives 34%), too strong in 6 of 14, with the right sign in 10 of 11 changes over 0.1 eV. Lone atoms' binding, nearly all on metals, had a median error of 26% (0.53 eV; always guessing the measured median gives 15%), too strong in 21 of 26, with the right sign in 48 of 62 changes over 0.1 eV. Whether the flat cluster of six is the lower gave the observed wetting in 50 of 59 pairs, and wrongly said 'wets' in 9 and 'does not wet' in 0, while guessing that metals alone are wetted gets 50. No nitride, silica or passivated face was among these. The search can miss a form's lowest cluster, and the slab, its mesh or a sheet's cell can be too small. A search of twice the effort from another seed, on 25 random pairs whose surface mostly stays intact, ended over 0.1 eV lower for 8 of 129 structures and as much higher for 1 (by at most 1.2 eV, or 11% of that one's binding against free atoms). It found 6 forms that the first hadn't, and missed 3. With a denser mesh (and a metal one layer thicker) or a wider sheet, the binding per atom of 12 clusters of four against free atoms moved by at most 0.09 eV (2%). Heaped less flat moved by at most 0.11 eV (10% of its mean size), but for one case whose new search missed the lowest heap, by 2.0 eV."], "members": [{"member": "Ag", "note": "Its own record lists doubts.", "r²SCAN+rVV10": 0.8, "RPBE": 0.4, "PBEsol": 0.69}, {"member": "Al", "note": "A reacted structure lies 0.3 eV lower in r²SCAN+rVV10. Its own record lists doubts.", "r²SCAN+rVV10": 1.75, "RPBE": 1.32, "PBEsol": 1.64}, {"member": "Au", "note": "Its own record lists doubts.", "r²SCAN+rVV10": 0.44, "RPBE": 0.07, "PBEsol": 0.38}, {"member": "Bi", "note": "Its own record lists doubts.", "r²SCAN+rVV10": 3.22, "RPBE": 2.49, "PBEsol": 2.86}, {"member": "Co", "note": "Its own record lists doubts.", "r²SCAN+rVV10": 0.96, "RPBE": 0.6}, {"member": "Cu", "note": "Its own record lists doubts.", "r²SCAN+rVV10": 0.89, "RPBE": 0.55, "PBEsol": 0.83}, {"member": "Fe", "note": "Its own record lists doubts.", "r²SCAN+rVV10": 1.14, "RPBE": 0.63}, {"member": "In", "note": "Its own record lists doubts.", "r²SCAN+rVV10": 1.44, "RPBE": 1.05, "PBEsol": 1.24}, {"member": "Ir", "note": "Its own record lists doubts.", "r²SCAN+rVV10": 0.59, "RPBE": 0.19, "PBEsol": 0.39}, {"member": "Mg", "note": "Its own record lists doubts.", "r²SCAN+rVV10": 2.41, "RPBE": 1.87, "PBEsol": 2.26}, {"member": "Mn", "note": "Its own record lists doubts.", "r²SCAN+rVV10": 2.22, "RPBE": 1.75, "PBEsol": 2.05}, {"member": "Mo", "note": "Its own record lists doubts.", "r²SCAN+rVV10": 1.57, "RPBE": 1.13, "PBEsol": 1.52}, {"member": "Nb", "note": "Its own record lists doubts.", "r²SCAN+rVV10": 1.29, "RPBE": 0.97, "PBEsol": 1.27}, {"member": "Ni", "note": "Its own record lists doubts.", "r²SCAN+rVV10": 0.9, "RPBE": 0.52}, {"member": "Pd", "note": "Its own record lists doubts.", "r²SCAN+rVV10": 1.24, "RPBE": 0.86, "PBEsol": 1.15}, {"member": "Pt", "note": "Its own record lists doubts.", "r²SCAN+rVV10": 0.53, "RPBE": 0.25, "PBEsol": 0.41}, {"member": "Re", "note": "Its own record lists doubts.", "r²SCAN+rVV10": 1.19, "RPBE": 0.79, "PBEsol": 1.07}, {"member": "Rh", "note": "Its own record lists doubts.", "r²SCAN+rVV10": 1.23, "RPBE": 0.69, "PBEsol": 0.89}, {"member": "Ru", "note": "Its own record lists doubts.", "r²SCAN+rVV10": 1.28, "RPBE": 0.9, "PBEsol": 1.19}, {"member": "Sb", "note": "Its own record lists doubts.", "r²SCAN+rVV10": 3.0, "PBEsol": 2.81}, {"member": "Sn", "note": "Its own record lists doubts.", "r²SCAN+rVV10": 2.52, "RPBE": 2.15, "PBEsol": 2.28}, {"member": "Ta", "note": "A reacted structure lies 3.6 eV lower in r²SCAN+rVV10. Its own record lists doubts.", "r²SCAN+rVV10": 1.13, "RPBE": 0.85, "PBEsol": 1.23}, {"member": "W", "note": "Its own record lists doubts.", "r²SCAN+rVV10": 1.12, "RPBE": 0.63, "PBEsol": 1.07}], "agreement": {"margin": 0.05, "RPBE against r²SCAN+rVV10": {"on_each_member's_sign": {"agree": 22, "disagree": 0}, "on_each_pair's_order": {"agree": 211, "disagree": 3, "too_close_to_tell": 17}, "mean_difference": -0.418, "mean_absolute_difference_as_percent_of_the_mean_size": 30.8, "mean_absolute_difference_in_changes_between_members_as_percent_of_their_mean_size": 14.2}, "PBEsol against r²SCAN+rVV10": {"on_each_member's_sign": {"agree": 20, "disagree": 0}, "on_each_pair's_order": {"agree": 167, "disagree": 4, "too_close_to_tell": 19}, "mean_difference": -0.132, "mean_absolute_difference_as_percent_of_the_mean_size": 9.5, "mean_absolute_difference_in_changes_between_members_as_percent_of_their_mean_size": 13.3}}}, {"quantity": "binding per atom, against lone adatoms, in eV", "methods_and_checks": ["Slab DFT in our DFT code, on the lowest flat and heaped clusters that a search with learned potentials and DFT found. Each semilocal method relaxed those, and any hybrid's or VASP's values are single points. A positive binding is a gain. One that breaks or much stretches a bond of the slab counts as reacted, and is used only where no other was found, or where most clusters react. A cluster is heaped if an atom sits on top of others, or stands over 1.2 Å above one and clearly further from the slab, so an upright one counts. Any other is called flat, and can be tilted, puckered or even three-dimensional. Either may be a saddle. This method missed our own marks against measurements. In r²SCAN+rVV10, dimers' binding on metals had a median error of 47% (0.09 eV; always guessing the measured median gives 34%), too strong in 6 of 14, with the right sign in 10 of 11 changes over 0.1 eV. Lone atoms' binding, nearly all on metals, had a median error of 26% (0.53 eV; always guessing the measured median gives 15%), too strong in 21 of 26, with the right sign in 48 of 62 changes over 0.1 eV. Whether the flat cluster of six is the lower gave the observed wetting in 50 of 59 pairs, and wrongly said 'wets' in 9 and 'does not wet' in 0, while guessing that metals alone are wetted gets 50. No nitride, silica or passivated face was among these. The search can miss a form's lowest cluster, and the slab, its mesh or a sheet's cell can be too small. A search of twice the effort from another seed, on 25 random pairs whose surface mostly stays intact, ended over 0.1 eV lower for 8 of 129 structures and as much higher for 1 (by at most 1.2 eV, or 11% of that one's binding against free atoms). It found 6 forms that the first hadn't, and missed 3. With a denser mesh (and a metal one layer thicker) or a wider sheet, the binding per atom of 12 clusters of four against free atoms moved by at most 0.09 eV (2%). Heaped less flat moved by at most 0.11 eV (10% of its mean size), but for one case whose new search missed the lowest heap, by 2.0 eV."], "members": [{"member": "Ag", "note": "Its own record lists doubts.", "r²SCAN+rVV10": 0.11, "RPBE": 0.02, "PBEsol": 0.15}, {"member": "Al", "note": "A reacted structure lies 0.3 eV lower in r²SCAN+rVV10. Its own record lists doubts.", "r²SCAN+rVV10": -0.12, "RPBE": -0.1, "PBEsol": -0.09}, {"member": "Au", "note": "Its own record lists doubts.", "r²SCAN+rVV10": 0.22, "RPBE": 0.09, "PBEsol": 0.26}, {"member": "Bi", "note": "Its own record lists doubts.", "r²SCAN+rVV10": -0.36, "RPBE": -0.36, "PBEsol": -0.33}, {"member": "Co", "note": "Its own record lists doubts.", "r²SCAN+rVV10": 0.2, "RPBE": 0.28}, {"member": "Cu", "note": "Its own record lists doubts.", "r²SCAN+rVV10": 0.19, "RPBE": 0.12, "PBEsol": 0.22}, {"member": "Fe", "note": "Its own record lists doubts.", "r²SCAN+rVV10": -0.04, "RPBE": -0.02}, {"member": "In", "note": "Its own record lists doubts.", "r²SCAN+rVV10": -0.1, "RPBE": -0.14, "PBEsol": -0.1}, {"member": "Ir", "note": "Its own record lists doubts.", "r²SCAN+rVV10": 0.9, "RPBE": 0.78, "PBEsol": 1.07}, {"member": "Mg", "note": "Its own record lists doubts.", "r²SCAN+rVV10": -0.24, "RPBE": -0.21, "PBEsol": -0.23}, {"member": "Mn", "note": "Its own record lists doubts.", "r²SCAN+rVV10": -0.1, "RPBE": -0.08, "PBEsol": -0.01}, {"member": "Mo", "note": "Its own record lists doubts.", "r²SCAN+rVV10": 0.49, "RPBE": 0.42, "PBEsol": 0.63}, {"member": "Nb", "note": "Its own record lists doubts.", "r²SCAN+rVV10": -0.47, "RPBE": -0.46, "PBEsol": -0.31}, {"member": "Ni", "note": "Its own record lists doubts.", "r²SCAN+rVV10": 0.14, "RPBE": 0.19}, {"member": "Pd", "note": "Its own record lists doubts.", "r²SCAN+rVV10": 0.19, "RPBE": 0.11, "PBEsol": 0.25}, {"member": "Pt", "note": "Its own record lists doubts.", "r²SCAN+rVV10": 0.37, "RPBE": 0.27, "PBEsol": 0.46}, {"member": "Re", "note": "Its own record lists doubts.", "r²SCAN+rVV10": 1.06, "RPBE": 0.94, "PBEsol": 1.22}, {"member": "Rh", "note": "Its own record lists doubts.", "r²SCAN+rVV10": 0.62, "RPBE": 0.46, "PBEsol": 0.66}, {"member": "Ru", "note": "Its own record lists doubts.", "r²SCAN+rVV10": 0.41, "RPBE": 0.58, "PBEsol": 0.9}, {"member": "Sb", "note": "Its own record lists doubts.", "r²SCAN+rVV10": -0.43, "PBEsol": -0.38}, {"member": "Sn", "note": "Its own record lists doubts.", "r²SCAN+rVV10": -0.25, "RPBE": -0.26, "PBEsol": -0.23}, {"member": "Ta", "note": "A reacted structure lies 3.6 eV lower in r²SCAN+rVV10. Its own record lists doubts.", "r²SCAN+rVV10": -0.51, "RPBE": -0.51, "PBEsol": -0.38}, {"member": "W", "note": "Its own record lists doubts.", "r²SCAN+rVV10": 0.41, "RPBE": 0.31, "PBEsol": 0.52}], "agreement": {"margin": 0.04, "RPBE against r²SCAN+rVV10": {"on_each_member's_sign": {"agree": 20, "disagree": 0, "too_close_to_tell": 2}, "on_each_pair's_order": {"agree": 207, "disagree": 5, "too_close_to_tell": 19}, "mean_difference": -0.0314, "mean_absolute_difference_as_percent_of_the_mean_size": 19.9, "mean_absolute_difference_in_changes_between_members_as_percent_of_their_mean_size": 19.4}, "PBEsol against r²SCAN+rVV10": {"on_each_member's_sign": {"agree": 19, "disagree": 0, "too_close_to_tell": 1}, "on_each_pair's_order": {"agree": 173, "disagree": 2, "too_close_to_tell": 15}, "mean_difference": 0.0945, "mean_absolute_difference_as_percent_of_the_mean_size": 25.0, "mean_absolute_difference_in_changes_between_members_as_percent_of_their_mean_size": 19.0}}}, {"quantity": "energy per atom over the bulk metal, in eV", "methods_and_checks": ["Slab DFT in our DFT code, on the lowest flat and heaped clusters that a search with learned potentials and DFT found. Each semilocal method relaxed those, and any hybrid's or VASP's values are single points. A positive binding is a gain. One that breaks or much stretches a bond of the slab counts as reacted, and is used only where no other was found, or where most clusters react. A cluster is heaped if an atom sits on top of others, or stands over 1.2 Å above one and clearly further from the slab, so an upright one counts. Any other is called flat, and can be tilted, puckered or even three-dimensional. Either may be a saddle. This method missed our own marks against measurements. In r²SCAN+rVV10, dimers' binding on metals had a median error of 47% (0.09 eV; always guessing the measured median gives 34%), too strong in 6 of 14, with the right sign in 10 of 11 changes over 0.1 eV. Lone atoms' binding, nearly all on metals, had a median error of 26% (0.53 eV; always guessing the measured median gives 15%), too strong in 21 of 26, with the right sign in 48 of 62 changes over 0.1 eV. Whether the flat cluster of six is the lower gave the observed wetting in 50 of 59 pairs, and wrongly said 'wets' in 9 and 'does not wet' in 0, while guessing that metals alone are wetted gets 50. No nitride, silica or passivated face was among these. The search can miss a form's lowest cluster, and the slab, its mesh or a sheet's cell can be too small. A search of twice the effort from another seed, on 25 random pairs whose surface mostly stays intact, ended over 0.1 eV lower for 8 of 129 structures and as much higher for 1 (by at most 1.2 eV, or 11% of that one's binding against free atoms). It found 6 forms that the first hadn't, and missed 3. With a denser mesh (and a metal one layer thicker) or a wider sheet, the binding per atom of 12 clusters of four against free atoms moved by at most 0.09 eV (2%). Heaped less flat moved by at most 0.11 eV (10% of its mean size), but for one case whose new search missed the lowest heap, by 2.0 eV."], "members": [{"member": "Ag", "note": "Its own record lists doubts.", "r²SCAN+rVV10": -0.01, "RPBE": -0.11, "PBEsol": 0.05}, {"member": "Al", "note": "A reacted structure lies 0.3 eV lower in r²SCAN+rVV10. Its own record lists doubts.", "r²SCAN+rVV10": -1.42, "RPBE": -1.17, "PBEsol": -1.28}, {"member": "Au", "note": "Its own record lists doubts.", "r²SCAN+rVV10": 0.24, "RPBE": 0.06, "PBEsol": 0.25}, {"member": "Co", "note": "Its own record lists doubts.", "r²SCAN+rVV10": 0.54, "RPBE": 0.66}, {"member": "Cu", "note": "Its own record lists doubts.", "r²SCAN+rVV10": 0.22, "RPBE": 0.13, "PBEsol": 0.26}, {"member": "Fe", "note": "Its own record lists doubts.", "r²SCAN+rVV10": 0.25, "RPBE": 0.39}, {"member": "Ir", "note": "Its own record lists doubts.", "r²SCAN+rVV10": 1.64, "RPBE": 1.44, "PBEsol": 1.73}, {"member": "Mg", "note": "Its own record lists doubts.", "r²SCAN+rVV10": -1.45, "RPBE": -1.12, "PBEsol": -1.32}, {"member": "Mo", "note": "Its own record lists doubts.", "r²SCAN+rVV10": 0.99, "RPBE": 0.93, "PBEsol": 1.05}, {"member": "Nb", "note": "Its own record lists doubts.", "r²SCAN+rVV10": 0.23, "RPBE": 0.32, "PBEsol": 0.38}, {"member": "Ni", "note": "Its own record lists doubts.", "r²SCAN+rVV10": 0.53, "RPBE": 0.56}, {"member": "Pd", "note": "Its own record lists doubts.", "r²SCAN+rVV10": 0.47, "RPBE": 0.3, "PBEsol": 0.53}, {"member": "Pt", "note": "Its own record lists doubts.", "r²SCAN+rVV10": 0.9, "RPBE": 0.68, "PBEsol": 0.96}, {"member": "Re", "note": "Its own record lists doubts.", "r²SCAN+rVV10": 1.69, "RPBE": 1.58, "PBEsol": 1.77}, {"member": "Rh", "note": "Its own record lists doubts.", "r²SCAN+rVV10": 1.01, "RPBE": 0.92, "PBEsol": 1.22}, {"member": "Ru", "note": "Its own record lists doubts.", "r²SCAN+rVV10": 1.44, "RPBE": 1.33, "PBEsol": 1.6}, {"member": "Ta", "note": "A reacted structure lies 3.6 eV lower in r²SCAN+rVV10. Its own record lists doubts.", "r²SCAN+rVV10": 0.5, "RPBE": 0.53, "PBEsol": 0.59}, {"member": "W", "note": "Its own record lists doubts.", "r²SCAN+rVV10": 1.57, "RPBE": 1.45, "PBEsol": 1.56}], "agreement": {"margin": 0.04, "RPBE against r²SCAN+rVV10": {"on_each_member's_sign": {"agree": 17, "disagree": 0, "too_close_to_tell": 1}, "on_each_pair's_order": {"agree": 137, "disagree": 1, "too_close_to_tell": 15}, "mean_difference": -0.0256, "mean_absolute_difference_as_percent_of_the_mean_size": 16.2, "mean_absolute_difference_in_changes_between_members_as_percent_of_their_mean_size": 18.2}, "PBEsol against r²SCAN+rVV10": {"on_each_member's_sign": {"agree": 14, "disagree": 0, "too_close_to_tell": 1}, "on_each_pair's_order": {"agree": 97, "disagree": 0, "too_close_to_tell": 8}, "mean_difference": 0.0887, "mean_absolute_difference_as_percent_of_the_mean_size": 9.8, "mean_absolute_difference_in_changes_between_members_as_percent_of_their_mean_size": 6.3}}}]}